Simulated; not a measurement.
{"formula": "Ra2US6", "space_group": "P4_2/nmc", "property": "Bader charges", "method": {"name": "r²SCAN+rVV10, with Bader's analysis of the density", "program": "our DFT code", "known_error": "In our tests on over 100 crystals, our DFT code's and VASP's mean charges of an element differed by 0.01 e in the median, and by about 0.3 e at most, in perchlorates, where our DFT code's match a calculation with all the electrons."}, "notes": ["Sites are numbered by element in the order of the structure's list, and are given only where an element's atoms differ by 0.05 e or more.", "A Bader charge is not an oxidation state: in a salt it's usually smaller, and in an alloy it also counts how the atoms share the space.", "Our own script averages the atoms' charges, and gives any maximum of the density on a bond between two like atoms of a non-metal or metalloid to those atoms.", "The values leave out spin–orbit coupling.", "The remaining notes are on the crystal's structure and ground state.", "Nearly all the compounds of Ra from which the hull is built are copies of like elements' compounds, so a missing competing phase is likelier than usual.", "A partly filled 5f shell has several states in r²SCAN, and a calculation can end in one that is up to 0.1 eV per atom above the lowest, with another gap and another ranking of the magnetic orders.", "The ground state's moments on uranium are the spins alone, without the orbital moments that spin–orbit coupling brings. The real moments on uranium, and their order, may be quite different, or they may vanish.", "r²SCAN puts the filled 5f levels of uranium too high and the empty ones too low, so the real gap may be much wider than r²SCAN's.", "With spin–orbit coupling a gap in r²SCAN+rVV10 is usually too narrow, so it needn't be nearer the real one than the gap without.", "r²SCAN+rVV10 can choose the wrong magnetic order, or give one to a crystal that really has none."], "caution": "The crystal's structure or ground state is in some doubt; see the notes after the results.", "structure": {"origin_choice": 2, "cell": {"a": 5.53, "c": 15.978}, "sites": [["Ra", "4c", 0.75, 0.25, 0.1163], ["U", "2a", 0.75, 0.25, 0.75], ["S", "4d", 0.25, 0.25, 0.2299], ["S", "8g", 0.25, 0.5623, 0.4143]], "relaxed_in": "r²SCAN+rVV10", "starting_structure": "a guess, made by putting other elements into another crystal's structure, with its cell estimated from like compounds, by learned potentials and a fit to DFT's volumes"}, "values": {"mean_charges_e": {"Ra": 1.54, "U": 2.1, "S": -0.86}, "charges_of_unlike_sites_e": {"S1": -1.25, "S2": -0.67}, "mean_basin_volumes_Å3": {"Ra": 29.7, "U": 18.8, "S": 27.7}}, "ground_state": {"method": "r²SCAN+rVV10", "program": "our DFT code", "energy_above_hull_meV_per_atom": 0, "magnetic_order": "ferromagnetic", "kind_of_order_is_decided_in_this_method": false}, "notes_on_the_results": {"notes": ["The remaining notes are on the crystal's structure and ground state.", "The magnetic order is undecided, since the lowest states are too close to rank with confidence.", "A distortion to a lower symmetry strains the crystal by up to 0.6% and shifts atoms by up to 0.02 Å, which is averaged out in the structure that is given."]}, "run_times": {"this_property": ["Our DFT code, r²SCAN+rVV10 single point with Bader charges (18 atoms, 100 k-points, spin-polarised): 92 s on 16 vCPUs (Intel Xeon)."]}}